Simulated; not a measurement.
{"formula": "SrTiPd6", "space_group": "P4/mmm", "property": "orbital make-up of the electronic states", "method": {"name": "r²SCAN, with Löwdin's projections of the states", "program": "our DFT code", "known_error": "In our tests on 61 crystals, our DFT code and VASP agreed within 0.05 eV on a centre and 1 point on a share nine times in ten, but another choice of orbitals often changes a share by 10 to 60% of itself, and typically moves a centre by 0.1 eV, or by 0.3 for an early metal's d and 0.7 for a metal's p."}, "notes": ["Our DFT code projects the states on free atoms' orbitals, made orthogonal by Löwdin's method, and our own script averages over energy, so counts and shares are approximate.", "A shell's centre is the mean energy of the middle 80% of its filled states, over all its element's atoms, and its marks are the means around their 10% and 90% points. Its count includes its share of the bonds, so a formally empty shell has one too.", "Energies are from the Fermi level, and states are counted down to −12 eV, or −17 for Ti 3d. A shell may have gaps between its marks, so its centre is a mean and needn't be a level. Weight in a distant band can pull a mark far out, and the centre too.", "Densities of states are of both spins, and are converged to about 5%, except beside narrow peaks and in dips. Those at the Fermi level are averaged over about 0.1 eV, so beside a steep edge they take in its tail.", "The rest of the states lies in shells that aren't named, such as most elements' outer s, or in no orbital, as between the atoms. Most metals' empty p shells aren't projected on, so their neighbours' counts and shares take in part of that weight.", "The empty d shell of Sr is projected on for the shares, and not for the counts.", "The d shell of Sr is wide enough to take in part of the neighbours' states, so its weight at the Fermi level can be too high."], "structure": {"cell": {"a": 4.06, "c": 8.083}, "sites": [["Sr", "1a", 0, 0, 0], ["Ti", "1b", 0, 0, 0.5], ["Pd", "1c", 0.5, 0.5, 0], ["Pd", "1d", 0.5, 0.5, 0.5], ["Pd", "4i", 0, 0.5, 0.279]], "relaxed_in": "r²SCAN", "starting_structure": "a guess, made by putting other elements into a structure that a learned potential had relaxed, and scaling its cell"}, "values": {"filled_shells": {"Ti 3d": {"electrons_per_atom": 2.6, "centre_eV": -2.61, "lower_mark_eV": -4.5, "upper_mark_eV": -0.4}, "Pd 4d": {"electrons_per_atom": 9.4, "centre_eV": -2.64, "lower_mark_eV": -4.4, "upper_mark_eV": -1.0}}, "states_at_the_fermi_level_per_eV_per_atom": 0.43, "mean_states_per_eV_per_atom_in_ranges_from_the_fermi_level": {"−1.5 to 0 eV": 1.08, "−0.3 to 0 eV": 0.69, "0 to 0.3 eV": 0.35, "0 to 1.5 eV": 0.61}, "shares_at_the_fermi_level_percent": {"Pd 4d": 46, "Ti 3d": 20, "Sr 4d": 10, "the rest": 24}, "states_at_the_fermi_level_per_eV_per_atom_of_its_element": {"Sr 4d": 0.33, "Ti 3d": 0.7, "Pd 4d": 0.27}}, "ground_state": {"method": "r²SCAN", "program": "our DFT code", "energy_above_hull_meV_per_atom": 78, "magnetic_order": "none"}, "notes_on_the_results": {"notes": ["Within 1.5 eV of the Fermi level the density of states, per eV and atom and averaged over about 0.1 eV, is highest (2.04) at the lower end of that range. Within 1.5 eV of the Fermi level it is lowest (0.13) at +0.75 eV."]}, "run_times": {"this_property": ["Our DFT code, r²SCAN single point with density of states, 2 runs (8 atoms, 405 k-points, 2,048-point k-mesh for the density of states): 44 to 45 s each on 4 vCPUs (AMD EPYC).", "Of these, the runs added for the analysis of the shells (methods run: r²SCAN) used 2.9 vCPU-minutes.", "Of these, the runs added for the analysis of the Fermi level (methods run: r²SCAN) used 3.0 vCPU-minutes.", "A calculation may also rest on runs that weren't added for it."]}}